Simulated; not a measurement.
{"stack": "amorphous ZrO₂ on amorphous Al₂O₃", "model": "The clean cell has 250 atoms and is 11.0 × 11.0 Å in the plane. It repeats 12 Å of amorphous ZrO₂ and 11 Å of amorphous Al₂O₃, with no vacuum. The periodic stack has 12 Å of amorphous ZrO₂ and 11 Å of amorphous Al₂O₃, with two abrupt interfaces and no hydrogen. Both glasses were melted and quenched together, with walls to keep their cations from mixing, on the learned potential NEP89, and then annealed on the learned potential PET-MAD, while a restraint kept the layers from polarising along the normal. This one was chosen from 8 that r²SCAN relaxed, by their energies, gaps, built-in fields and odd coordinations. It was made with Hf, of which Zr then replaced all. r²SCAN aged it by keeping whichever of 294 local disturbances lowered it, and relaxed its atoms and its period at a fixed area. The glass rearranged a little on that replacement, with atoms moving by up to 1.3 Å. It is one model of many possible local structures.", "method": "Plane-wave PAW DFT, with waves that fade out about a cutoff of 510 eV and end at 561, the one k-point (¼, ¼, ¼) and 0.01 eV of Gaussian smearing. The meta-GGA r²SCAN and the screened hybrid HSE06 each relaxed all the atoms, at a fixed lattice. A layer's band edges are calculated apart, in the same functional on a k-mesh, and lined up by the potential at its inner atoms. They are the bulk material's, and lack a thin layer's confinement, though a monolayer's are those of the lone sheet. A crystal's have r²SCAN's shift from spin–orbit coupling, which nothing else has, and a glass's lie in the tails of its bands. The edges of amorphous ZrO₂ are the mean highest filled and lowest empty levels of 6 bulk cells of about 110 atoms. They lie in its bands' tails, lack spin–orbit coupling, and in HSE06 scatter by 0.11 and 0.05 eV. Learned potentials quenched those cells, which were picked from more for a low energy and a wide gap, and DFT relaxed them. The edges of amorphous Al₂O₃ are the mean highest filled and lowest empty levels of 6 bulk cells of about 110 atoms. They lie in its bands' tails, lack spin–orbit coupling, and in HSE06 scatter by 0.16 and 0.10 eV. Learned potentials quenched those cells, which were picked from more for a low energy and a wide gap, and DFT relaxed them.", "known_errors": "Against 36 measured valence offsets at insulators, HSE06 was 0.73 eV off on average (36% of their size), mostly too low. That missed our marks, but beat predicting no change between like cases. Against 21 measured barriers for electrons, counted from either edge of the channel, HSE06 was 0.62 eV off on average (19% of their size). That missed our marks, but beat predicting no change between like cases. Laboratories differ by over 1 eV on several of these pairs, and many samples have an interlayer that these stacks lack. So small an interface with a glass has a dipole of its own: over the unstrained models of SiO₂ on Si(001), HSE06's barrier for holes runs from 3.4 to 4.1 eV, a range of 18%.", "band_offsets": [{"at": "interface 1, amorphous ZrO₂ under amorphous Al₂O₃", "from": "amorphous ZrO₂", "into": "amorphous Al₂O₃", "barrier for holes, eV": {"HSE06": 0.05, "HISS": 0.12, "TASK": -0.02, "r²SCAN": -0.04}, "barrier for electrons, eV": {"HSE06": 0.32, "HISS": 0.53, "TASK": 1.47, "r²SCAN": 0.41}}, {"at": "interface 2, amorphous ZrO₂ over amorphous Al₂O₃", "from": "amorphous ZrO₂", "into": "amorphous Al₂O₃", "barrier for holes, eV": {"HSE06": -0.4, "HISS": -0.32, "TASK": -0.5, "r²SCAN": -0.54}, "barrier for electrons, eV": {"HSE06": 0.77, "HISS": 0.97, "TASK": 1.94, "r²SCAN": 0.92}}], "layers": [{"material": "amorphous ZrO₂", "heights_angstrom": [0.0, 12.1], "bulk_gap_eV": {"HSE06": 5.06, "HISS": 5.85, "TASK": 4.67, "r²SCAN": 3.99}, "HSE06's slope of an electron's energy along z, eV/nm, by a fit that is drawn towards zero where the sites scatter": 0.05}, {"material": "amorphous Al₂O₃", "heights_angstrom": [12.1, 23.6], "bulk_gap_eV": {"HSE06": 5.44, "HISS": 6.51, "TASK": 6.12, "r²SCAN": 4.37}, "HSE06's slope of an electron's energy along z, eV/nm, by a fit that is drawn towards zero where the sites scatter": 0.34}], "this_cell's_own_gap_at_its_k_point_eV": {"HSE06": 5.22, "HISS": 6.07, "TASK": 4.79, "r²SCAN": 3.99}, "structure_in_HSE06": {"lattice_angstrom": [[11.0, 0.0, 0.0], [0.0, 11.0, 0.0], [0.0, 0.0, 23.56]], "symbols": ["Zr", "Zr", "Zr", "Zr", "Zr", "Zr", "Zr", "Zr", "Zr", "Zr", "Zr", "Zr", "Zr", "Zr", "Zr", "Zr", "Zr", "Zr", "Zr", "Zr", "Zr", "Zr", "Zr", "Zr", "Zr", "Zr", "Zr", "Zr", "Zr", "Zr", "Zr", "Zr", "Zr", "Zr", "Zr", "Zr", "Zr", "Zr", "Zr", "Zr", "O", "O", "O", "O", "O", "O", "O", "O", "O", "O", "O", "O", "O", "O", "O", "O", "O", "O", "O", "O", "O", "O", "O", "O", "O", "O", "O", "O", "O", "O", "O", "O", "O", "O", "O", "O", "O", "O", "O", "O", "O", "O", "O", "O", "O", "O", "O", "O", "O", "O", "O", "O", "O", "O", "O", "O", "O", "O", "O", "O", "O", "O", "O", "O", "O", "O", "O", "O", "O", "O", "O", "O", "O", "O", "O", "O", "O", "O", "O", "O", "Al", "Al", "Al", "Al", "Al", "Al", "Al", "Al", "Al", "Al", "Al", "Al", "Al", "Al", "Al", "Al", "Al", "Al", "Al", "Al", "Al", "Al", "Al", "Al", "Al", "Al", "Al", "Al", "Al", "Al", "Al", "Al", "Al", "Al", "Al", "Al", "Al", "Al", "Al", "Al", "Al", "Al", "Al", "Al", "Al", "Al", "Al", "Al", "Al", "Al", "Al", "Al", "O", "O", "O", "O", "O", "O", "O", "O", "O", "O", "O", "O", "O", "O", "O", "O", "O", "O", "O", "O", "O", "O", "O", "O", "O", "O", "O", "O", "O", "O", "O", "O", "O", "O", "O", "O", "O", "O", "O", "O", "O", "O", "O", "O", "O", "O", "O", "O", "O", "O", "O", "O", "O", "O", "O", "O", "O", "O", "O", "O", "O", "O", "O", "O", "O", "O", "O", "O", "O", "O", "O", "O", "O", "O", "O", "O", "O", "O"], "positions_angstrom": [[5.17, 2.38, 3.6], [4.49, 7.29, 11.09], [10.64, 8.04, 3.07], [5.75, 1.42, 7.45], [7.47, 7.96, 4.88], [5.84, 4.75, 5.99], [7.41, 10.78, 3.4], [5.13, 4.23, 9.03], [7.81, 9.72, 7.58], [2.07, 0.58, 2.77], [5.32, 5.76, 1.91], [4.33, 10.05, 9.54], [9.62, 4.06, 10.62], [8.52, 5.25, 7.53], [2.18, 5.33, 10.48], [10.4, 10.81, 5.54], [1.57, 8.95, 11.57], [8.04, 8.9, 1.06], [9.56, 1.61, 8.25], [8.27, 5.34, 3.4], [8.34, 2.49, 5.02], [5.62, 1.9, 11.1], [0.75, 9.88, 8.46], [7.3, 9.62, 11.19], [0.01, 6.55, 0.17], [4.78, 9.46, 6.15], [2.28, 1.78, 9.78], [2.66, 4.98, 4.63], [9.48, 7.44, 9.92], [8.11, 1.79, 0.81], [0.76, 4.13, 7.23], [4.61, 2.23, 0.43], [2.32, 1.4, 5.97], [4.47, 9.98, 1.05], [10.99, 3.81, 2.17], [10.91, 7.15, 6.09], [2.98, 7.91, 3.24], [1.1, 9.46, 0.4], [10.21, 0.86, 11.46], [2.89, 6.91, 7.68], [6.18, 2.43, 9.22], [4.34, 1.06, 2.0], [6.94, 3.93, 4.22], [0.85, 3.74, 10.65], [5.29, 6.59, 19.36], [10.09, 8.27, 1.06], [1.12, 8.1, 7.45], [5.78, 8.52, 10.17], [3.73, 5.41, 0.56], [2.31, 7.4, 10.3], [10.23, 5.18, 6.3], [8.53, 9.59, 5.7], [4.02, 1.01, 8.91], [5.82, 10.37, 7.93], [7.59, 5.11, 19.25], [6.5, 8.33, 6.65], [4.41, 3.91, 4.71], [1.83, 3.39, 5.67], [1.28, 10.87, 6.78], [10.22, 4.21, 20.75], [7.41, 4.99, 1.6], [9.6, 3.08, 0.52], [5.84, 4.89, 17.06], [5.85, 10.96, 10.69], [7.79, 3.03, 21.05], [10.64, 6.07, 11.1], [1.14, 3.54, 19.15], [5.64, 9.36, 21.7], [10.35, 9.71, 17.81], [0.97, 0.72, 4.47], [7.24, 6.94, 21.17], [9.92, 10.47, 7.6], [9.97, 7.08, 16.39], [10.19, 2.74, 12.25], [9.39, 6.95, 4.39], [2.45, 1.53, 17.94], [4.9, 3.27, 7.2], [5.23, 2.84, 15.54], [3.92, 6.12, 3.38], [0.66, 8.97, 19.84], [2.12, 10.48, 13.41], [5.62, 4.05, 11.06], [8.97, 2.18, 10.12], [9.02, 0.69, 4.24], [0.07, 8.71, 10.05], [1.65, 7.55, 1.26], [3.31, 9.85, 2.69], [8.26, 4.47, 12.13], [1.61, 5.93, 6.17], [4.17, 5.9, 6.47], [0.7, 4.5, 0.16], [6.65, 6.7, 3.38], [2.21, 10.43, 9.8], [8.25, 0.33, 11.92], [10.82, 3.83, 15.49], [5.19, 9.5, 15.43], [3.28, 1.58, 4.12], [9.09, 2.05, 19.32], [10.02, 1.93, 6.27], [3.56, 8.19, 14.14], [1.93, 6.34, 22.67], [6.95, 1.62, 2.59], [3.25, 3.64, 9.77], [3.78, 8.74, 7.96], [4.98, 3.65, 2.01], [8.38, 9.25, 9.48], [0.84, 1.19, 15.1], [2.74, 2.77, 23.45], [8.56, 10.94, 1.42], [1.3, 1.45, 11.74], [3.48, 8.4, 5.12], [0.83, 0.62, 19.76], [7.11, 7.26, 0.49], [6.45, 1.49, 5.16], [5.26, 0.76, 17.4], [4.4, 5.88, 14.66], [3.71, 1.62, 11.47], [8.62, 5.58, 9.56], [4.34, 7.38, 16.85], [0.04, 8.04, 22.31], [7.72, 5.69, 23.53], [7.22, 8.68, 21.41], [2.77, 6.59, 13.81], [8.42, 4.56, 14.13], [8.0, 6.94, 19.46], [6.9, 10.22, 18.91], [0.33, 10.68, 14.06], [7.63, 4.66, 17.51], [5.69, 6.07, 21.18], [9.32, 10.42, 16.54], [6.55, 4.84, 12.27], [8.12, 1.34, 13.5], [8.2, 7.31, 16.09], [7.57, 7.35, 13.12], [3.94, 8.87, 21.39], [10.99, 7.53, 20.61], [0.12, 5.04, 19.23], [2.51, 3.37, 17.97], [2.66, 0.5, 19.45], [5.42, 4.63, 15.3], [6.34, 3.46, 21.85], [8.23, 1.27, 20.72], [5.24, 0.27, 21.45], [1.24, 1.54, 23.51], [2.47, 4.54, 23.13], [4.34, 10.31, 17.18], [3.95, 3.21, 20.58], [2.74, 1.23, 12.92], [2.23, 6.23, 17.0], [2.67, 6.3, 21.02], [0.97, 2.3, 20.4], [4.92, 7.55, 15.19], [5.62, 7.64, 18.0], [8.48, 1.65, 17.75], [10.22, 2.12, 15.09], [0.9, 3.19, 12.37], [0.05, 8.46, 16.69], [10.79, 6.28, 12.87], [1.52, 4.08, 14.85], [4.88, 4.98, 18.63], [3.28, 7.13, 0.09], [6.86, 9.69, 14.83], [10.22, 5.18, 16.61], [2.12, 8.65, 18.88], [5.49, 2.43, 17.31], [10.67, 10.37, 19.43], [10.32, 3.84, 22.56], [5.63, 1.54, 14.4], [2.18, 1.32, 16.23], [9.49, 10.63, 22.32], [8.78, 3.83, 19.78], [3.58, 10.02, 14.44], [4.3, 6.95, 21.94], [3.72, 10.62, 20.76], [10.92, 8.95, 4.96], [8.42, 5.21, 15.97], [8.43, 1.01, 22.49], [9.83, 0.76, 13.84], [1.58, 5.46, 8.55], [6.36, 5.06, 22.59], [9.6, 1.22, 16.49], [3.02, 7.91, 20.18], [4.38, 3.17, 18.58], [1.26, 7.07, 3.9], [2.97, 10.06, 18.4], [1.62, 7.91, 17.34], [6.55, 2.69, 23.51], [1.96, 5.82, 15.25], [3.1, 8.92, 23.06], [7.04, 0.46, 14.7], [6.79, 7.34, 14.9], [0.01, 0.74, 9.52], [6.3, 9.79, 1.74], [7.52, 5.99, 5.71], [7.35, 7.16, 17.68], [4.25, 0.65, 13.84], [10.97, 10.12, 12.29], [0.85, 1.95, 1.68], [10.22, 5.85, 2.11], [5.31, 4.43, 20.45], [1.15, 7.46, 13.01], [0.02, 10.94, 23.09], [5.03, 2.22, 21.6], [8.37, 9.29, 22.6], [2.38, 3.18, 16.18], [8.22, 9.18, 15.83], [8.49, 8.94, 3.11], [2.21, 2.89, 13.56], [7.66, 8.82, 19.71], [3.67, 9.13, 11.45], [5.55, 9.36, 18.2], [2.96, 4.52, 21.36], [6.45, 5.29, 7.97], [2.28, 0.15, 0.59], [1.59, 2.32, 7.92], [10.04, 3.73, 8.42], [1.11, 6.22, 20.18], [3.05, 10.78, 15.96], [0.74, 9.81, 2.39], [8.65, 2.83, 14.44], [3.27, 5.92, 12.2], [1.58, 4.32, 3.12], [3.17, 5.17, 18.07], [0.69, 5.49, 17.55], [0.43, 2.4, 22.11], [4.12, 6.06, 9.44], [9.39, 5.49, 22.96], [6.64, 4.64, 14.03], [9.47, 3.59, 3.57], [5.06, 0.34, 23.23], [8.01, 10.97, 17.82], [9.12, 6.32, 13.69], [9.43, 10.78, 20.57], [7.75, 3.48, 6.69], [2.73, 1.99, 20.47], [4.37, 7.75, 1.43], [9.43, 7.29, 7.66], [8.46, 7.86, 11.59], [6.67, 0.41, 20.28], [7.23, 2.85, 17.53], [9.56, 4.36, 18.11], [6.98, 9.11, 13.16], [10.81, 9.64, 15.39], [6.48, 2.1, 12.92], [0.69, 4.79, 13.22], [4.13, 0.42, 6.31], [6.19, 6.58, 12.2], [9.73, 6.82, 19.67], [6.09, 9.61, 4.47], [7.78, 0.82, 7.64]]}, "run_times": ["r²SCAN relaxation (250 atoms): 46 s on 16 vCPUs (AMD EPYC).", "r²SCAN single point with a search for lower states in the DFT code (250 atoms): 138 s on 16 vCPUs (AMD EPYC).", "HSE06 relaxation (250 atoms): 357 s on 16 vCPUs (AMD EPYC).", "HSE06 single point with a search for lower states in the DFT code (250 atoms): 613 s on 32 vCPUs (AMD EPYC).", "HISS single point with a search for lower states in the DFT code (250 atoms): 638 s on 32 vCPUs (AMD EPYC).", "TASK single point with a search for lower states in the DFT code (250 atoms): 159 s on 16 vCPUs (AMD EPYC)."]}